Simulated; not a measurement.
{"series": "Single impacts of Ar at 25 eV on β-Si₃N₄(0001) with 6.0 NH₂ and 6.0 NH per nm², after adding 2.7 HCl per nm², along the normal", "what_changes": "the aim", "about": "These values are gathered from the members' own records, and the series may have further members that aren't given here. A pair of members is compared in the methods that have both. The methods disagree on it if two put it in opposite orders, each by more than any stated margin, and it's otherwise too close to tell if one is within that margin. Signs are counted likewise. A percentage is null where the mean size is within the margin. Agreement between methods doesn't show that they're right.", "quantities": [{"quantity": "the share of its energy that the projectile takes away, in %", "methods_and_checks": ["Each value is from one trajectory of a neutral atom into a slab at rest, by Born–Oppenheimer dynamics in VASP in the functional that is named. It hasn't been checked against measurements. The periodic cells are small, which can change what leaves and the damage. Such cells were tested against much larger ones with Ar, on a learned potential. Where either cell lost an atom off its top, both lost as many in about 70%. The counts of broken bonds differed by 28% of their mean. Bonds are judged by distance."], "members": [{"member": "a point 0.1 Å from the highest Si atom", "note": "In r²SCAN: The Ar is reflected, and keeps 1.81 eV (7.2% of its energy). Nothing else leaves within 377 fs. No bond is left broken or new. Its own record lists a doubt.", "r²SCAN": 7.2}, {"member": "point 1 of an evenly scattered sequence", "note": "In r²SCAN: The Ar is reflected, and keeps 5.70 eV (22.8% of its energy). Nothing else leaves within 366 fs. No bond is left broken or new. Its own record lists a doubt.", "r²SCAN": 22.8}]}, {"quantity": "the projectile's greatest depth beneath the host's highest atom, in Å", "methods_and_checks": ["Each value is from one trajectory of a neutral atom into a slab at rest, by Born–Oppenheimer dynamics in VASP in the functional that is named. It hasn't been checked against measurements."], "members": [{"member": "a point 0.1 Å from the highest Si atom", "note": "Its own record lists a doubt.", "r²SCAN": 0.63}, {"member": "point 1 of an evenly scattered sequence", "note": "Its own record lists a doubt.", "r²SCAN": 1.3}]}, {"quantity": "the greatest kinetic energy of any of the slab's atoms, in eV", "methods_and_checks": ["Each value is from one trajectory of a neutral atom into a slab at rest, by Born–Oppenheimer dynamics in VASP in the functional that is named. It hasn't been checked against measurements."], "members": [{"member": "a point 0.1 Å from the highest Si atom", "note": "Its own record lists a doubt.", "r²SCAN": 5.32}, {"member": "point 1 of an evenly scattered sequence", "note": "Its own record lists a doubt.", "r²SCAN": 4.12}]}, {"quantity": "the potential energy at the step with the greatest force on the projectile, in eV", "methods_and_checks": ["Single points in VASP on structures from one r²SCAN trajectory for each member, counted from the slab at rest and the projectile far away. All the methods share those structures, and what an impact leaves is partly chance, so their agreement doesn't make a jump between members a trend. No such energy has been checked against a measurement."], "members": [{"member": "a point 0.1 Å from the highest Si atom", "note": "Its own record lists a doubt.", "r²SCAN": 8.19, "r²SCAN+rVV10": 8.01, "PBEsol": 7.72, "RPBE": 8.78}, {"member": "point 1 of an evenly scattered sequence", "note": "Its own record lists a doubt.", "r²SCAN": 9.08, "r²SCAN+rVV10": 8.85, "PBEsol": 8.44, "RPBE": 9.95}], "agreement": {"margin": 0.2, "all methods": {"on_each_member's_sign": {"agree": 2, "disagree": 0}, "on_each_pair's_order": {"agree": 1, "disagree": 0}}, "r²SCAN+rVV10 against r²SCAN": {"on_each_member's_sign": {"agree": 2, "disagree": 0}, "on_each_pair's_order": {"agree": 1, "disagree": 0}, "mean_difference": -0.205, "mean_absolute_difference_as_percent_of_the_mean_size": 2.4, "mean_absolute_difference_in_changes_between_members_as_percent_of_their_mean_size": 5.6}, "PBEsol against r²SCAN": {"on_each_member's_sign": {"agree": 2, "disagree": 0}, "on_each_pair's_order": {"agree": 1, "disagree": 0}, "mean_difference": -0.555, "mean_absolute_difference_as_percent_of_the_mean_size": 6.4, "mean_absolute_difference_in_changes_between_members_as_percent_of_their_mean_size": 19.1}, "RPBE against r²SCAN": {"on_each_member's_sign": {"agree": 2, "disagree": 0}, "on_each_pair's_order": {"agree": 1, "disagree": 0}, "mean_difference": 0.73, "mean_absolute_difference_as_percent_of_the_mean_size": 8.5, "mean_absolute_difference_in_changes_between_members_as_percent_of_their_mean_size": 31.5}}}]}